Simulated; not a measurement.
{"material": "I4₁/a SrZnF₄(101) on R-3c Al₂O₃(01-12)", "family": "junctions of semiconductors and insulators", "design": {"substrate": "Al2O3", "film": "SrZnF4", "fit": 1}, "method": "One abrupt interface between two stoichiometric slabs in vacuum, at 0 K, with the film strained to the substrate. Indices are on the axes of each space group's standard setting. Each crystal was relaxed beforehand in r²SCAN+rVV10 in VASP. The learned potential PET-MAD ranked its faces and endings, and with D3 chose the arrangement, and but for magnetic metals and some other magnets set the film's thinning and inner displacements and each slab's far face, which DFT holds as they are. r²SCAN+rVV10 in our DFT code (PAW, 480 eV, dipole correction) relaxed up to 6 Å on each side of the interface, and the same atoms of each slab alone, for up to three pairs of endings. The values are those of the pair with the highest work of separation less the cost of its two cuts, which is the potential's less what the bare slabs gain in DFT. Band edges are those of the unstrained bulk crystals in HSE06, plus any spin–orbit shift from r²SCAN in VASP, lined up by the atoms' potentials in each slab's middle, and followed to the interface along any field there.", "check_against_measurements": {"summary": "The valence offsets were compared with published measurements on 103 pairs, whatever face was measured, and the conduction offsets on 40, many of them derived from measured gaps. They were 0.91 and 0.93 eV off (root mean square). Half of the valence offsets were within 0.38 eV, but 19 missed by over 1 eV, and the worst by 3.9 eV. Sorted afterwards, those with a face that is said to be made neutral by a partly filled plane, or with a warning of a field, did no better than predicting no change, and those with a gap of over 6 eV were about 1.2 eV off. The work and the dipole are unchecked. About a fifth of the library was added after this comparison: most of its magnets, ordered alloys and semimetals, every crystal of over 24 atoms, and those with Pr, Nd or a noble gas.", "properties": {"valence offset": {"bar": "missed, with a mean error in a change of 0.92 eV, against a bar of 0.35 and 1.76 for predicting no change", "least_change_taken_as_resolved": "0.95 eV"}, "conduction offset": {"bar": "missed, with a mean error in a change of 0.70 eV, against a bar of 0.35 and 1.42 for predicting no change", "least_change_taken_as_resolved": "0.95 eV"}}}, "known_limit": "Our DFT code often warns that a k-mesh, which is shifted off Γ, lacks the crystal's symmetry. For 107 bulk crystals with that warning, the HSE06 gaps were within 0.1 eV of VASP's. Its effect on the slabs is untested.", "warnings": ["Nothing tests how far the two crystals would react in time, or whether this interface could be grown. Other faces, endings or oxygen contents can give very different values."], "caution": "Some of these results are doubtful; see the notes after them.", "substrate": {"formula": "Al2O3", "space_group": "R-3c", "lattice_lengths_A": [4.749, 4.749, 12.952], "face": "(01-12)", "cells_in_the_ending": 1, "outer_planes_before_relaxing": "O₂, Al₂ at 0.4 Å, O₂ at 1.1 Å, Al₂ at 1.8 Å", "on_the_relaxed_bare_face": "each element's outermost atom lies at a depth of 0.0 Å for O and 0.4 Å for Al", "hse06_gap_eV": 8.2, "r2scan_rvv10_gap_without_spin_orbit_coupling_eV": 7.18, "spin_orbit_coupling_included": false, "bare_ionisation_energy_eV": 8.26, "bare_electron_affinity_eV": 0.07}, "film": {"formula": "SrZnF4", "space_group": "I4_1/a", "lattice_lengths_A": [5.427, 5.427, 11.55], "face": "(101)", "cells_in_the_ending": 1, "outer_planes_before_relaxing": "F, Zn at 0.4 Å, F at 0.8 Å, F at 1.2 Å", "on_the_relaxed_bare_face": "each element's outermost atom lies at a depth of 0.0 Å for F, 0.8 Å for Zn and 1.3 Å for Sr", "note": "The lattice lengths are the unstrained crystal's, and the bare levels the strained film's.", "hse06_gap_eV": 7.66, "r2scan_rvv10_gap_without_spin_orbit_coupling_eV": 5.89, "spin_orbit_coupling_included": true, "bare_ionisation_energy_eV": 9.97, "bare_electron_affinity_eV": 2.32}, "fit": "2 cells of SrZnF₄(101) on 3 of Al₂O₃(01-12), with [1-1-1] along [20-2-1], in 72.9 Å² and 246 atoms; the film is strained by +4.5% and +0.7% in the plane and −2.6% along its normal", "values": {"valence_offset_eV": -2.22, "conduction_offset_eV": -2.76, "work_of_separation_J_per_m2": 1.8, "shortest_distance_across_A": 1.81, "interface_dipole_eV": -0.51, "alignment": "staggered (type II), with the lower conduction edge in SrZnF₄ and the higher valence edge in Al₂O₃"}, "standard_errors": {}, "definitions": {"valence_offset_eV": "The film's valence edge less the substrate's.", "conduction_offset_eV": "The film's conduction edge less the substrate's.", "work_of_separation_J_per_m2": "The energy to part the interface into two relaxed slabs, with the film still strained.", "shortest_distance_across_A": "The shortest distance between an atom of the substrate and one of the film.", "interface_dipole_eV": "How far joining raises the film's levels against the substrate's, from where a common vacuum level puts them."}, "search": ["the learned potential PET-MAD, with D3's dispersion, relaxed 32 placings, and has a work of separation of 1.88 J/m² for this one", "Al₂O₃ ends, before relaxing and in one cell of its face, in O₂, Al₂ at 0.4 Å, O₂ at 1.1 Å, Al₂ at 1.8 Å", "SrZnF₄ ends, before relaxing and in one cell of its face, in F, Zn at 0.4 Å, F at 0.8 Å, F at 1.2 Å"], "other_endings": [], "bonding": "shortest distance across 1.81 Å (F–Al, the film's atom first); contacts within 1.17 times their covalent radii and 0.7 Å of both atoms' shortest: F–Al 8.2 per nm² at 1.81–1.87 Å, Zn–O 4.1 per nm² at 1.91–2.08 Å, Sr–O 4.1 per nm² at 2.45–3.04 Å", "structure": {"cell_A": [[4.749, 5.115, 0.0], [-9.498, 5.115, 0.0], [0.0, 0.0, 50.4]], "symbols": "O O Al Al O O Al Al O O O O Al Al O O Al Al O O O O Al Al O O Al Al O O O O Al Al O O Al Al O O O O Al Al O O Al Al O O O O Al Al O O Al Al O O O O Al Al O O Al Al O O O O Al Al O O Al Al O O O O Al Al O O Al Al O O O O Al Al O O Al Al O O O O Al Al O O Al Al O O O O Al Al O O Al Al O O O O Al Al O O Al Al O O O O Al Al O O Al Al O O O O Al Al O O Al Al O O F Zn F F Sr F F Sr F F Zn F F Zn F F Sr F F Sr F F Zn F F Zn F F Sr F F Sr F F Zn F F Zn F F Sr F F Sr F F Zn F F Zn F F Sr F F Sr F F Zn F F Zn F F Sr F F Sr F F Zn F F Zn F F Sr F F Sr F F Zn F F Zn F F Sr F F Sr F F Zn F", "substrate_atoms": 150, "positions_from_the_learned_potential_A": [[-1.61, 6.13, 7.56], [-5.51, 3.57, 7.56], [-0.13, 5.24, 7.96], [-2.24, 7.79, 7.96], [-3.3, 9.27, 8.47], [-3.82, 6.71, 8.47], [-2.39, 5.59, 9.25], [-4.73, 8.15, 9.25], [-5.48, 4.85, 9.7], [-1.64, 7.41, 9.69], [-4.01, 8.23, 10.97], [-3.11, 5.68, 10.97], [-2.37, 7.46, 11.36], [-4.75, 4.91, 11.36], [-0.92, 6.35, 12.07], [-6.2, 3.79, 12.07], [-4.75, 7.79, 12.77], [-2.37, 5.23, 12.77], [-3.1, 7.02, 13.13], [-4.02, 9.58, 13.13], [-1.65, 5.32, 14.47], [-0.73, 7.88, 14.47], [-4.75, 4.55, 14.83], [-2.37, 7.11, 14.83], [-3.29, 8.55, 15.54], [-3.83, 6.0, 15.54], [-7.12, 4.88, 16.24], [-4.75, 7.44, 16.24], [-5.48, 4.11, 16.6], [-1.65, 6.67, 16.6], [-4.02, 7.53, 17.95], [-7.85, 4.97, 17.95], [-2.37, 6.76, 18.3], [-4.75, 4.2, 18.3], [-0.92, 5.64, 18.99], [-1.46, 8.21, 18.99], [-4.75, 7.09, 19.73], [-7.12, 4.53, 19.73], [-3.1, 6.33, 20.08], [-4.02, 8.87, 20.08], [-6.39, 4.61, 21.4], [-0.72, 7.16, 21.37], [-4.75, 3.84, 21.81], [-2.37, 6.44, 21.79], [-3.31, 7.85, 22.56], [-3.82, 5.29, 22.52], [-7.01, 4.19, 23.2], [-4.77, 6.72, 23.27], [-5.48, 3.34, 23.5], [-1.61, 5.94, 23.5], [-6.36, 6.13, 7.56], [-5.51, 8.69, 7.56], [-4.88, 5.24, 7.96], [-6.99, 7.79, 7.96], [1.44, 4.15, 8.47], [0.93, 1.6, 8.47], [-7.14, 5.59, 9.25], [0.02, 3.03, 9.25], [4.01, 4.85, 9.7], [-6.39, 7.41, 9.69], [0.74, 3.12, 10.97], [-7.86, 5.68, 10.97], [-7.12, 7.46, 11.36], [-4.75, 10.02, 11.36], [-5.67, 6.35, 12.07], [3.29, 3.79, 12.07], [0.0, 2.68, 12.77], [-7.12, 5.23, 12.77], [1.65, 1.91, 13.13], [0.73, 4.47, 13.13], [-6.4, 5.32, 14.47], [-5.48, 7.88, 14.47], [-4.75, 9.67, 14.83], [-7.12, 7.11, 14.83], [1.45, 3.44, 15.54], [-8.58, 6.0, 15.54], [2.37, 4.88, 16.24], [0.0, 2.32, 16.24], [-5.48, 9.23, 16.6], [-6.4, 6.67, 16.6], [0.73, 2.41, 17.95], [1.65, 4.97, 17.95], [-7.12, 6.76, 18.3], [-4.75, 9.32, 18.3], [-5.67, 5.65, 19.0], [-6.2, 8.2, 18.99], [0.01, 1.96, 19.71], [2.37, 4.51, 19.72], [-7.84, 6.32, 20.09], [0.72, 3.75, 20.08], [3.09, 4.59, 21.41], [-5.47, 7.18, 21.42], [-4.75, 8.94, 21.8], [-7.1, 6.39, 21.82], [1.43, 2.71, 22.56], [-8.58, 5.26, 22.53], [2.34, 4.2, 23.23], [-0.04, 1.64, 23.1], [-5.51, 8.5, 23.57], [-6.38, 5.94, 23.54], [-1.61, 1.02, 7.56], [-0.77, 3.57, 7.56], [-0.13, 0.12, 7.96], [-2.24, 2.68, 7.96], [-3.3, 4.15, 8.47], [0.93, 6.71, 8.47], [2.36, 5.59, 9.25], [-4.73, 3.03, 9.25], [-0.73, 4.85, 9.7], [-1.64, 2.29, 9.69], [-4.01, 3.12, 10.97], [1.64, 5.68, 10.97], [-2.37, 2.35, 11.36], [-0.0, 4.91, 11.36], [-0.92, 1.23, 12.07], [-1.45, 3.79, 12.07], [-4.75, 2.68, 12.77], [2.37, 5.23, 12.77], [-3.1, 1.91, 13.13], [-4.02, 4.47, 13.13], [3.1, 5.32, 14.47], [-0.73, 2.76, 14.47], [-0.0, 4.55, 14.83], [-2.37, 2.0, 14.83], [-3.29, 3.44, 15.54], [0.92, 6.0, 15.54], [-2.37, 4.88, 16.24], [0.0, 7.44, 16.24], [-0.73, 4.11, 16.6], [-1.65, 1.56, 16.6], [-4.02, 2.41, 17.95], [-3.1, 4.97, 17.95], [-2.37, 1.64, 18.3], [-0.0, 4.2, 18.3], [-0.92, 0.53, 18.99], [-1.46, 3.09, 18.99], [-0.01, 7.09, 19.71], [-2.38, 4.53, 19.72], [1.64, 6.31, 20.06], [-4.02, 3.76, 20.08], [-1.65, 4.61, 21.39], [-0.73, 2.03, 21.37], [-0.03, 3.84, 21.79], [2.36, 6.38, 21.75], [-3.27, 2.71, 22.52], [0.9, 5.26, 22.51], [-2.34, 4.29, 23.16], [-0.04, 6.77, 23.15], [-0.84, 3.3, 23.53], [3.1, 5.91, 23.48], [-3.06, 4.05, 42.84], [-2.18, 5.52, 42.06], [-1.31, 7.35, 42.09], [-0.28, 5.07, 41.9], [-3.66, 2.06, 41.52], [-1.3, 1.46, 41.29], [-2.53, 4.13, 40.27], [-0.02, 3.41, 40.22], [1.61, 5.26, 39.82], [-0.2, 7.56, 39.45], [-3.77, 5.07, 39.09], [-0.69, 1.69, 38.59], [-0.69, 4.75, 38.22], [-0.18, 6.55, 37.79], [-3.56, 4.1, 37.43], [1.57, 6.35, 37.02], [-1.43, 2.97, 36.63], [-1.25, 7.63, 36.61], [-0.43, 4.92, 35.48], [2.12, 4.47, 35.46], [-0.88, 1.1, 35.07], [-2.88, 3.35, 34.67], [-1.5, 6.01, 34.31], [-0.93, 7.8, 33.86], [1.39, 5.69, 33.45], [-2.78, 2.37, 33.01], [-1.41, 5.03, 32.64], [-1.03, 2.16, 32.24], [0.72, 3.9, 31.85], [-3.85, 3.44, 31.83], [1.71, 5.85, 30.7], [-2.86, 5.4, 30.68], [-1.11, 7.14, 30.29], [-0.73, 4.27, 29.89], [0.67, 7.04, 29.63], [-3.63, 3.74, 29.08], [-1.45, 1.64, 28.95], [-0.85, 3.29, 28.17], [0.44, 6.45, 27.78], [0.98, 3.11, 27.53], [2.37, 5.07, 27.4], [-1.78, 4.71, 27.22], [0.34, 1.22, 24.84], [-1.64, 6.7, 25.86], [-1.66, 2.09, 26.53], [0.63, 6.63, 24.88], [-2.15, 2.19, 24.73], [-2.98, 4.07, 24.88], [-5.43, 9.16, 42.84], [0.2, 0.41, 42.06], [1.06, 2.24, 42.09], [-7.4, 5.07, 41.9], [-6.04, 7.17, 41.52], [-3.67, 6.57, 41.29], [-4.9, 9.24, 40.27], [-2.39, 8.53, 40.22], [-5.51, 5.26, 39.82], [2.17, 2.45, 39.45], [3.36, 5.07, 39.09], [-3.07, 6.81, 38.59], [-7.82, 4.75, 38.22], [-7.3, 6.55, 37.79], [3.57, 4.1, 37.43], [-5.55, 6.35, 37.02], [-3.8, 8.09, 36.63], [1.12, 2.52, 36.61], [-7.56, 4.92, 35.48], [-5.01, 4.47, 35.46], [-3.26, 6.22, 35.07], [-5.26, 8.46, 34.67], [-8.63, 6.01, 34.31], [1.44, 2.68, 33.86], [-5.73, 5.69, 33.45], [-5.16, 7.48, 33.01], [-8.53, 5.03, 32.64], [-3.4, 7.27, 32.24], [-6.4, 3.9, 31.85], [-6.23, 8.56, 31.83], [-5.41, 5.85, 30.7], [-0.49, 0.28, 30.68], [1.26, 2.03, 30.29], [-7.86, 4.27, 29.89], [-6.47, 7.01, 29.6], [-5.93, 8.81, 29.1], [-3.37, 6.88, 27.92], [-3.27, 8.8, 28.08], [-6.06, 6.1, 27.93], [-6.23, 3.54, 27.2], [-4.22, 4.73, 26.99], [-8.68, 5.19, 27.11], [-4.22, 6.53, 25.02], [-7.12, 6.81, 25.88], [1.86, 4.05, 24.96], [-5.57, 8.52, 26.51], [-4.75, 9.45, 25.07], [-2.83, 9.1, 24.93]], "relaxed_positions_A": [[-1.61, 6.13, 7.56], [-5.51, 3.57, 7.56], [-0.13, 5.24, 7.96], [-2.24, 7.79, 7.96], [-3.3, 9.27, 8.47], [-3.82, 6.71, 8.47], [-2.39, 5.59, 9.25], [-4.73, 8.15, 9.25], [-5.48, 4.85, 9.7], [-1.64, 7.41, 9.69], [-4.01, 8.23, 10.97], [-3.11, 5.68, 10.97], [-2.37, 7.46, 11.36], [-4.75, 4.91, 11.36], [-0.92, 6.35, 12.07], [-6.2, 3.79, 12.07], [-4.75, 7.79, 12.77], [-2.37, 5.23, 12.77], [-3.1, 7.02, 13.13], [-4.02, 9.58, 13.13], [-1.65, 5.32, 14.47], [-0.73, 7.88, 14.47], [-4.75, 4.55, 14.83], [-2.37, 7.11, 14.83], [-3.29, 8.55, 15.54], [-3.83, 6.0, 15.54], [-7.12, 4.88, 16.24], [-4.75, 7.44, 16.24], [-5.48, 4.11, 16.6], [-1.65, 6.67, 16.6], [-4.02, 7.53, 17.95], [-7.85, 4.97, 17.95], [-2.37, 6.76, 18.3], [-4.75, 4.2, 18.3], [-0.92, 5.64, 19.0], [-1.46, 8.2, 19.0], [-4.75, 7.08, 19.73], [-7.12, 4.53, 19.72], [-3.1, 6.33, 20.09], [-4.02, 8.87, 20.09], [-6.4, 4.61, 21.41], [-0.72, 7.16, 21.38], [-4.75, 3.84, 21.81], [-2.37, 6.44, 21.79], [-3.31, 7.84, 22.58], [-3.82, 5.29, 22.52], [-7.01, 4.19, 23.21], [-4.77, 6.71, 23.27], [-5.48, 3.33, 23.51], [-1.6, 5.94, 23.51], [-6.36, 6.13, 7.56], [-5.51, 8.69, 7.56], [-4.88, 5.24, 7.96], [-6.99, 7.79, 7.96], [1.44, 4.15, 8.47], [0.93, 1.6, 8.47], [-7.14, 5.59, 9.25], [0.02, 3.03, 9.25], [4.01, 4.85, 9.7], [-6.39, 7.41, 9.69], [0.74, 3.12, 10.97], [-7.86, 5.68, 10.97], [-7.12, 7.46, 11.36], [-4.75, 10.02, 11.36], [-5.67, 6.35, 12.07], [3.29, 3.79, 12.07], [0.0, 2.68, 12.77], [-7.12, 5.23, 12.77], [1.65, 1.91, 13.13], [0.73, 4.47, 13.13], [-6.4, 5.32, 14.47], [-5.48, 7.88, 14.47], [-4.75, 9.67, 14.83], [-7.12, 7.11, 14.83], [1.45, 3.44, 15.54], [-8.58, 6.0, 15.54], [2.37, 4.88, 16.24], [0.0, 2.32, 16.24], [-5.48, 9.23, 16.6], [-6.4, 6.67, 16.6], [0.73, 2.41, 17.95], [1.65, 4.97, 17.95], [-7.12, 6.76, 18.3], [-4.75, 9.32, 18.3], [-5.67, 5.64, 19.01], [-6.2, 8.2, 19.01], [0.01, 1.96, 19.7], [2.37, 4.51, 19.72], [-7.85, 6.32, 20.1], [0.73, 3.75, 20.09], [3.09, 4.59, 21.41], [-5.47, 7.17, 21.43], [-4.75, 8.93, 21.8], [-7.09, 6.39, 21.82], [1.43, 2.7, 22.57], [-8.59, 5.25, 22.55], [2.33, 4.2, 23.23], [-0.03, 1.64, 23.1], [-5.53, 8.48, 23.57], [-6.38, 5.93, 23.55], [-1.61, 1.02, 7.56], [-0.77, 3.57, 7.56], [-0.13, 0.12, 7.96], [-2.24, 2.68, 7.96], [-3.3, 4.15, 8.47], [0.93, 6.71, 8.47], [2.36, 5.59, 9.25], [-4.73, 3.03, 9.25], [-0.73, 4.85, 9.7], [-1.64, 2.29, 9.69], [-4.01, 3.12, 10.97], [1.64, 5.68, 10.97], [-2.37, 2.35, 11.36], [-0.0, 4.91, 11.36], [-0.92, 1.23, 12.07], [-1.45, 3.79, 12.07], [-4.75, 2.68, 12.77], [2.37, 5.23, 12.77], [-3.1, 1.91, 13.13], [-4.02, 4.47, 13.13], [3.1, 5.32, 14.47], [-0.73, 2.76, 14.47], [0.0, 4.55, 14.83], [-2.37, 2.0, 14.83], [-3.29, 3.44, 15.54], [0.92, 6.0, 15.54], [-2.37, 4.88, 16.24], [0.0, 7.44, 16.24], [-0.73, 4.11, 16.6], [-1.65, 1.56, 16.6], [-4.02, 2.41, 17.95], [-3.1, 4.97, 17.95], [-2.37, 1.64, 18.3], [0.0, 4.2, 18.3], [-0.92, 0.52, 19.0], [-1.46, 3.08, 19.0], [-0.0, 7.09, 19.7], [-2.38, 4.53, 19.71], [1.64, 6.31, 20.07], [-4.02, 3.76, 20.09], [-1.65, 4.61, 21.39], [-0.73, 2.03, 21.38], [-0.03, 3.84, 21.79], [2.37, 6.37, 21.75], [-3.27, 2.7, 22.54], [0.9, 5.26, 22.52], [-2.34, 4.3, 23.16], [-0.03, 6.76, 23.16], [-0.84, 3.3, 23.53], [3.11, 5.9, 23.5], [-3.09, 4.09, 42.81], [-2.21, 5.57, 42.03], [-1.34, 7.39, 42.05], [-0.31, 5.11, 41.87], [-3.69, 2.1, 41.49], [-1.33, 1.5, 41.26], [-2.56, 4.17, 40.23], [-0.05, 3.45, 40.19], [1.58, 5.31, 39.79], [-0.23, 7.61, 39.42], [-3.8, 5.12, 39.06], [-0.72, 1.73, 38.56], [-0.72, 4.79, 38.18], [-0.21, 6.6, 37.76], [-3.58, 4.15, 37.39], [1.54, 6.39, 36.99], [-1.45, 3.02, 36.6], [-1.28, 7.67, 36.58], [-0.46, 4.97, 35.45], [2.09, 4.52, 35.43], [-0.91, 1.14, 35.04], [-2.91, 3.39, 34.64], [-1.53, 6.05, 34.27], [-0.96, 7.84, 33.83], [1.36, 5.74, 33.42], [-2.81, 2.41, 32.98], [-1.44, 5.07, 32.61], [-1.06, 2.2, 32.21], [0.69, 3.94, 31.82], [-3.88, 3.48, 31.8], [1.69, 5.89, 30.67], [-2.89, 5.44, 30.65], [-1.14, 7.18, 30.26], [-0.76, 4.31, 29.86], [0.63, 7.06, 29.57], [-3.68, 3.77, 29.07], [-1.47, 1.68, 28.93], [-0.84, 3.32, 28.12], [0.43, 6.45, 27.75], [1.0, 3.15, 27.53], [2.39, 5.1, 27.34], [-1.81, 4.76, 27.25], [0.35, 1.24, 24.85], [-1.64, 6.71, 25.84], [-1.68, 2.15, 26.52], [0.63, 6.62, 24.89], [-2.16, 2.21, 24.7], [-2.97, 4.09, 24.88], [-5.46, 9.21, 42.81], [0.17, 0.45, 42.03], [1.03, 2.28, 42.05], [-7.43, 5.11, 41.87], [-6.07, 7.22, 41.49], [-3.7, 6.61, 41.26], [-4.93, 9.29, 40.23], [-2.42, 8.57, 40.19], [-5.54, 5.31, 39.79], [2.14, 2.49, 39.42], [3.33, 5.12, 39.06], [-3.1, 6.85, 38.56], [-7.84, 4.79, 38.18], [-7.33, 6.6, 37.76], [3.54, 4.15, 37.39], [-5.58, 6.39, 36.99], [-3.83, 8.13, 36.6], [1.1, 2.56, 36.58], [-7.59, 4.97, 35.45], [-5.04, 4.52, 35.43], [-3.29, 6.26, 35.04], [-5.28, 8.5, 34.64], [-8.66, 6.05, 34.27], [1.41, 2.72, 33.83], [-5.76, 5.74, 33.42], [-5.19, 7.52, 32.98], [-8.56, 5.07, 32.61], [-3.43, 7.32, 32.21], [-6.43, 3.94, 31.82], [-6.26, 8.6, 31.8], [-5.44, 5.89, 30.67], [-0.52, 0.33, 30.65], [1.23, 2.07, 30.26], [-7.89, 4.31, 29.86], [-6.52, 7.02, 29.52], [-6.0, 8.84, 29.1], [-3.4, 6.9, 27.98], [-3.28, 8.82, 28.03], [-6.07, 6.11, 27.9], [-6.23, 3.52, 27.23], [-4.23, 4.75, 26.94], [-8.67, 5.26, 27.16], [-4.21, 6.53, 25.03], [-7.1, 6.85, 25.85], [1.86, 4.05, 24.97], [-5.52, 8.56, 26.5], [-4.75, 9.48, 25.0], [-2.84, 9.1, 24.95]], "largest_force_eV_per_A": 0.019}, "notes_on_the_results": {"warnings": ["The joined cell has rearranged, moving an atom of F in SrZnF₄ by 3.6 Å, and another search could end elsewhere.", "The crystals have begun to react or mix, and the values include that. These atoms have lost at least half of their shortest bonds to their own crystal, and are bonded to the other: 1 F of SrZnF₄ (from Sr to Al) and 2 F of SrZnF₄ (from Zn to Al)."]}, "run_times": ["structure search with the learned potential PET-MAD and D3 (246 atoms): 984 s on 16 vCPUs (AMD EPYC).", "r²SCAN+rVV10 potentials and edges of a bulk crystal in our DFT code, 2 runs (10 to 12 atoms): 8 to 11 s each on 16 vCPUs (AMD EPYC, Intel Xeon).", "HSE06 band edges of a bulk crystal in our DFT code, 2 runs (10 to 12 atoms): 19 to 20 s each on 16 vCPUs (AMD EPYC, Intel Xeon).", "r²SCAN+rVV10 relaxation of a slab in our DFT code, 3 runs (96 to 246 atoms): 94 to 1,452 s each on 16 vCPUs (AMD EPYC).", "r²SCAN+rVV10 single point of a slab in our DFT code, 3 runs (96 to 246 atoms): 44 to 191 s each on 16 vCPUs (AMD EPYC)."]}